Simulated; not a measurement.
{"formula": "Ba3Cu2Ga9", "space_group": "Immm", "property": "plasma frequency and Fermi velocity", "method": {"name": "r²SCAN", "program": "The DFT code and BoltzTraP2 26.3.1", "known_error": "In our tests on 28 metals, its plasma frequencies missed the measured ones by 13% in the median and were mostly too high, most of all in the magnets Fe and FeSn, at 1.7 and 2.6 times the measured."}, "notes": ["BoltzTraP2 interpolated the bands from 790 irreducible k-points. The sums over the Fermi surface are at 300 K, without spin–orbit coupling. The plasma frequency is Drude's, unscreened. All electrons are taken to have one mean free path λ, which isn't calculated. Correlations that make electrons heavier are left out."], "caution": "The crystal's structure or ground state is in some doubt; see the notes after the results.", "structure": {"cell": {"a": 4.295, "b": 11.695, "c": 12.428}, "sites": [["Ba", "2a", 0, 0, 0], ["Ba", "4i", 0, 0, 0.292], ["Cu", "4h", 0, 0.2045, 0.5], ["Ga", "2d", 0.5, 0, 0.5], ["Ga", "8l", 0, 0.299, 0.113], ["Ga", "8l", 0, 0.3179, 0.3287]], "relaxed_in": "r²SCAN", "starting_structure": "a guess, made by putting other elements into a known structure and scaling its cell"}, "values": {"plasma_frequency_eV": 3.26, "rms_fermi_velocity_1e5_m_per_s": 5.12, "resistivity_times_mean_free_path_1e-16_ohm_m2": 26.5, "lowest_plasma_frequency_eV": 2.87, "highest_plasma_frequency_eV": 3.91, "resistivity_times_mean_free_path_along_best_axis_1e-16_ohm_m2": 19.6, "resistivity_times_mean_free_path_along_worst_axis_1e-16_ohm_m2": 32.5}, "ground_state": {"method": "r²SCAN", "program": "dft", "energy_above_hull_meV_per_atom": 106, "magnetic_order": "none"}, "notes_on_the_results": {"notes": ["The plasma frequency is 3.91 eV along a, 2.88 along b and 2.87 along c, with a root mean square of 3.26. On their own k-mesh, these sums have 0.34 states per eV and atom at the Fermi level.", "The resistivity times λ is 19.6 × 10⁻¹⁶ Ω m² along a, 31.8 along c and 32.5 along b, with a harmonic mean of 26.5.", "The remaining notes are on the crystal's structure and ground state.", "The crystal's relaxation moved far from the starting structure."]}, "run_times": {"this_property": ["r²SCAN single point with band energies, 7 runs (14 atoms, 160 k-points): from 16 s (bands at 54 k-points) to 53 s (bands at 790 k-points) on 16 vCPUs (AMD EPYC), summing to 3.7 min.", "BoltzTraP2, band interpolation and Boltzmann transport, 4 runs (14 atoms, 7 bands): from 4 s (54 irreducible k-points) to 6 s (790 irreducible k-points) on 4 vCPUs (AMD EPYC), summing to 18 s.", "Together these used 60 vCPU-minutes."]}}